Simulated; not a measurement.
{"material": "Fm-3m DyH₂(111) on Fm-3m GeTe(111)", "family": "metals on semiconductors and insulators", "design": {"substrate": "GeTe Fm-3m", "film": "DyH2", "fit": 1}, "method": "One abrupt interface between two stoichiometric slabs in vacuum, at 0 K, with the film strained to the substrate. Each crystal was relaxed beforehand in r²SCAN+rVV10 in VASP. The learned potential PET-MAD ranked its faces and endings, and with D3 chose the arrangement, and but for a ferromagnet set the film's thinning and inner displacements and each slab's far face, which DFT holds as they are. r²SCAN+rVV10 in our DFT code (PAW, 480 eV, dipole correction) relaxed up to 6 Å on each side of the interface, and the same atoms of each slab alone, for up to three pairs of endings. The values are those of the pair with the highest work of separation less what its two cuts cost in the potential. Band edges are those of the unstrained bulk crystals in HSE06, plus any spin–orbit shift from r²SCAN in VASP, lined up by the atoms' potentials in each slab's middle, and followed to the interface along any field there.", "check_against_measurements": {"summary": "The barriers were compared with published measurements on 249 pairs, whatever face was measured and with a pair's two barriers related by its measured gap, and were 0.45 eV off for electrons and 0.53 for holes (root mean square), with the largest misses on wide gaps. Their differences between two substrates under one metal beat predicting none, though for electrons only narrowly without the gaps of over 5 eV, but those between two metals on one substrate didn't: they were 0.44 eV off against 0.38, though 70% of those measured at 0.2 eV or more had the right sign. The works were compared with those of 62 pairs, mostly from liquid drops on ceramics or glass and then raised by 28% (the median by which the solid metals' calculated surface energies exceed their liquids' measured surface tensions), and were 0.76 J/m² too high on average, most of all on nitrides, SiC and diamond, and their differences were worse than predicting none (1.04 against 0.54 J/m²). The dipole is unchecked. Where two metals' barriers were calculated to differ by 0.65 eV or more, the measured difference was typically a third of that, so a ranking of metals is the calculation's, and may not hold in real contacts. The 25 electron barriers that were calculated at 0.6 eV or less, with 1.5 eV or more for holes, were 0.5 eV too low on average. About a fifth of the library was added after this comparison: most of its magnets, ordered alloys and semimetals, every crystal of over 24 atoms, and those with Pr, Nd or a noble gas. Eleven electron barriers with those metals, seven of them Cr's, were then 0.77 eV off, or 0.43 without Cr on BN, which was 2.2 eV too low. Three more were stopped unfinished.", "properties": {"electron barrier": {"bar": "missed, with an error in a change of substrate of 0.63 eV, against a bar of 0.40 and 1.31 for predicting no change", "least_change_taken_as_resolved": "0.65 eV"}, "hole barrier": {"bar": "missed, with an error in a change of substrate of 0.80 eV, against a bar of 0.40 and 1.71 for predicting no change", "least_change_taken_as_resolved": "0.8 eV"}}, "failed": {"a barrier's change between two metals on one substrate": "an error of 0.44 eV, against a bar of 0.40 and 0.38 for predicting no change", "work of separation": "an error in a change of 1.04 J/m², against a bar of 0.45 and 0.54 for predicting no change"}}, "known_limit": "Against measurements of liquid metals on crystals with a gap, this method's works of separation did worse than predicting no change. They are those of ideal, clean faces, and can be many times the measured ones, above all on diamond, SiC and nitrides. Where our DFT code holds a lanthanide's 4f shell in the core, it uses pslibrary's PAW files with an added f projector. That projector was set by agreement with VASP, so a repeat in VASP isn't wholly independent. Our DFT code often warns that a k-mesh, which is shifted off Γ, lacks the crystal's symmetry. For 107 bulk crystals with that warning, the HSE06 gaps were within 0.1 eV of VASP's. Its effect on the slabs is untested.", "warnings": ["GeTe's bare levels, and so the dipole, are those of its partly filled plane, and may be far from a real surface's.", "Spin–orbit coupling may close or invert GeTe's gap, which these edges don't allow for, so they may be out by a few tenths of an eV.", "The 4f electrons of Dy are held in the core, as for a trivalent atom.", "Nothing tests whether the two crystals would react, or whether this interface could be grown. Other faces, endings or oxygen contents can give very different values."], "caution": "Some of these results are doubtful; see the notes after them.", "substrate": {"formula": "GeTe", "space_group": "Fm-3m", "lattice_lengths_A": [5.945, 5.945, 5.945], "face": "(111)", "cells_in_the_ending": 2, "outer_planes_before_relaxing": "Ge, Te₂ at 1.7 Å", "hse06_gap_eV": 0.28, "spin_orbit_coupling_included": true, "bare_ionisation_energy_eV": 4.44, "bare_electron_affinity_eV": 4.16}, "film": {"formula": "DyH2", "space_group": "Fm-3m", "lattice_lengths_A": [5.168, 5.168, 5.168], "face": "(111)", "cells_in_the_ending": 1, "outer_planes_before_relaxing": "H, Dy at 0.7 Å, H at 1.5 Å, H at 3.0 Å", "bare_work_function_eV": 2.97}, "fit": "8 cells of DyH₂(111) on 6 of GeTe(111), with [10-1] along [1-21], in 91.8 Å² and 180 atoms; the film is strained by −0.4% and −0.4% in the plane and +0.3% along its normal", "values": {"electron_barrier_eV": -0.02, "hole_barrier_eV": 0.3, "work_of_separation_J_per_m2": 0.95, "shortest_distance_across_A": 2.56, "interface_dipole_eV": -1.17}, "standard_errors": {"electron_barrier_eV": 0.2, "hole_barrier_eV": 0.2}, "definitions": {"electron_barrier_eV": "The substrate's conduction edge less the Fermi level.", "hole_barrier_eV": "The Fermi level less the substrate's valence edge.", "work_of_separation_J_per_m2": "The energy to part the interface into two relaxed slabs, with the film still strained.", "shortest_distance_across_A": "The shortest distance between an atom of the substrate and one of the film.", "interface_dipole_eV": "How far joining raises the film's levels against the substrate's, from where a common vacuum level puts them.", "standard_errors": "Rough allowances for tied endings, a field in a slab or charge in r²SCAN's bands. They aren't statistical, and leave out the method's own error."}, "search": ["the learned potential PET-MAD, with D3's dispersion, relaxed 32 placings, and has a work of separation of 1.26 J/m² for this one", "GeTe(111) is made neutral by a partly filled outer plane, and ends, before relaxing and in 2 cells of its face, in Ge, Te₂ at 1.7 Å", "DyH₂ ends, before relaxing and in one cell of its face, in H, Dy at 0.7 Å, H at 1.5 Å, H at 3.0 Å", "the potential has no spin, and was given Y in place of Dy"], "other_endings": [], "bonding": "shortest distance across 2.56 Å (H–Ge, the film's atom first); contacts within 1.17 times their covalent radii and 0.7 Å of both atoms' shortest: Dy–Ge 7.6 per nm² at 2.86–3.36 Å, Dy–Te 7.6 per nm² at 3.19–3.67 Å", "structure": {"cell_A": [[0.0, 7.281, 0.0], [-12.611, 0.0, 0.0], [0.0, 0.0, 50.4]], "symbols": "Ge Te Te Ge Ge Te Te Ge Ge Te Te Ge Ge Te Te Ge Ge Te Te Ge Ge Te Te Ge Ge Te Te Ge Ge Te Te Ge Ge Te Te Ge Ge Te Te Ge Ge Te Te Ge Ge Te Te Ge Ge Te Te Ge Ge Te Te Ge Ge Te Te Ge Ge Te Te Ge Ge Te Te Ge Ge Te Te Ge Ge Te Te Ge Ge Te Te Ge Ge Te Te Ge H Dy H H Dy H H Dy H H Dy H H Dy H H Dy H H Dy H H Dy H H Dy H H Dy H H Dy H H Dy H H Dy H H Dy H H Dy H H Dy H H Dy H H Dy H H Dy H H Dy H H Dy H H Dy H H Dy H H Dy H H Dy H H Dy H H Dy H H Dy H H Dy H H Dy H H Dy H H Dy H", "substrate_atoms": 84, "positions_from_the_learned_potential_A": [[-6.29, 6.06, 7.43], [-8.39, 4.82, 8.8], [-6.3, 1.15, 8.82], [-8.4, 0.04, 10.35], [-6.3, 3.71, 10.87], [-6.3, 6.01, 12.42], [-8.4, 2.41, 12.34], [-6.31, 1.21, 14.1], [-4.2, 4.85, 14.1], [-8.41, 7.28, 15.82], [-6.31, 3.64, 15.82], [-8.41, 2.43, 17.54], [-6.31, 6.07, 17.54], [-6.31, 1.21, 19.25], [-4.2, 4.85, 19.25], [-6.31, 3.64, 20.97], [-8.41, 7.28, 20.97], [-8.41, 2.43, 22.68], [-6.31, 6.07, 22.68], [-8.41, 4.85, 24.4], [-6.31, 1.21, 24.4], [-6.34, 3.6, 26.19], [-8.45, 7.28, 26.25], [-6.29, 6.06, 27.67], [-8.39, 2.41, 27.7], [-8.34, 5.25, 29.73], [-6.13, 1.04, 29.65], [-7.07, 3.17, 30.91], [-2.09, 6.06, 7.43], [-4.19, 4.82, 8.8], [-2.1, 1.15, 8.82], [-4.2, 0.04, 10.35], [-2.1, 3.71, 10.87], [-2.1, 6.01, 12.42], [-4.2, 2.41, 12.34], [-2.1, 1.21, 14.1], [-0.0, 4.85, 14.1], [-4.2, 7.28, 15.82], [-2.1, 3.64, 15.82], [-4.2, 2.43, 17.54], [-2.1, 6.07, 17.54], [-2.1, 1.21, 19.25], [-0.0, 4.85, 19.25], [-2.1, 3.64, 20.97], [-4.2, 7.28, 20.97], [-4.2, 2.43, 22.68], [-2.1, 6.07, 22.68], [-4.2, 4.85, 24.4], [-2.1, 1.21, 24.4], [-2.1, 3.68, 26.17], [-4.18, 7.26, 26.18], [-2.29, 5.95, 27.78], [-4.22, 2.38, 28.04], [-4.3, 4.89, 29.54], [-2.13, 1.25, 29.74], [-2.26, 3.69, 30.78], [-10.49, 6.06, 7.43], [-12.6, 4.82, 8.8], [-10.5, 1.15, 8.82], [-12.6, 0.04, 10.35], [-10.5, 3.71, 10.87], [-10.51, 6.01, 12.42], [-12.61, 2.41, 12.34], [-10.51, 1.21, 14.1], [-8.41, 4.85, 14.1], [0.0, 7.28, 15.82], [-10.51, 3.64, 15.82], [0.0, 2.43, 17.54], [-10.51, 6.07, 17.54], [-10.51, 1.21, 19.25], [-8.41, 4.85, 19.25], [-10.51, 3.64, 20.97], [0.0, 7.28, 20.97], [0.0, 2.43, 22.68], [-10.51, 6.07, 22.68], [0.0, 4.85, 24.4], [-10.51, 1.21, 24.4], [-10.45, 3.66, 26.19], [-12.57, 0.12, 26.25], [-10.52, 6.08, 27.76], [-12.61, 2.25, 28.1], [-0.08, 5.14, 30.4], [-10.65, 1.0, 29.87], [-9.61, 3.22, 30.88], [-9.44, 3.73, 42.97], [-11.54, 3.72, 42.04], [-10.49, 5.54, 41.35], [-11.55, 3.73, 39.85], [-10.5, 5.54, 39.06], [-9.44, 3.72, 38.31], [-10.51, 5.55, 36.81], [-9.46, 3.74, 36.11], [-11.56, 3.72, 35.27], [-9.53, 3.76, 33.91], [-11.54, 3.73, 33.01], [-10.44, 5.54, 32.51], [-6.29, 1.91, 42.97], [-8.39, 1.9, 42.04], [-7.34, 3.72, 41.35], [-8.39, 1.91, 39.85], [-7.34, 3.72, 39.06], [-6.29, 1.9, 38.31], [-7.33, 3.73, 36.8], [-6.27, 1.88, 36.07], [-8.41, 1.91, 35.37], [-6.21, 1.83, 33.81], [-8.39, 1.89, 33.18], [-7.32, 3.75, 33.9], [-9.44, 0.09, 42.97], [-11.54, 0.08, 42.04], [-10.49, 1.9, 41.35], [-11.55, 0.09, 39.85], [-10.5, 1.9, 39.06], [-9.44, 0.08, 38.31], [-10.5, 1.91, 36.81], [-9.45, 0.07, 36.08], [-11.53, 0.1, 35.21], [-9.43, 0.01, 33.8], [-11.57, 0.06, 32.84], [-10.51, 1.87, 32.97], [-6.29, 5.55, 42.97], [-8.39, 5.54, 42.04], [-7.34, 0.08, 41.35], [-8.39, 5.55, 39.85], [-7.34, 0.08, 39.06], [-6.29, 5.55, 38.31], [-7.34, 0.08, 36.81], [-6.29, 5.57, 36.05], [-8.4, 5.55, 35.27], [-6.24, 5.66, 33.74], [-8.37, 5.5, 33.02], [-7.4, 0.08, 32.43], [-3.14, 3.73, 42.97], [-5.24, 3.72, 42.04], [-4.19, 5.54, 41.35], [-5.24, 3.73, 39.85], [-4.19, 5.54, 39.06], [-3.14, 3.72, 38.31], [-4.2, 5.55, 36.8], [-3.14, 3.73, 36.09], [-5.23, 3.74, 35.3], [-3.2, 3.74, 33.87], [-5.22, 3.76, 33.08], [-4.16, 5.58, 32.55], [-12.6, 1.91, 42.97], [-2.09, 1.9, 42.04], [-1.04, 3.72, 41.35], [-2.09, 1.91, 39.85], [-1.04, 3.72, 39.06], [-12.6, 1.9, 38.31], [-1.03, 3.73, 36.79], [-12.59, 1.89, 36.07], [-2.08, 1.92, 35.29], [-12.59, 1.82, 33.77], [-2.1, 1.91, 33.06], [-1.04, 3.73, 33.56], [-3.14, 0.09, 42.97], [-5.24, 0.08, 42.04], [-4.19, 1.9, 41.35], [-5.24, 0.09, 39.85], [-4.19, 1.9, 39.06], [-3.14, 0.08, 38.31], [-4.18, 1.9, 36.8], [-3.15, 0.08, 36.05], [-5.23, 0.09, 35.21], [-3.18, 0.09, 33.76], [-5.26, 0.12, 32.79], [-4.18, 1.97, 32.38], [-12.6, 5.55, 42.97], [-2.09, 5.54, 42.04], [-1.04, 0.08, 41.35], [-2.09, 5.55, 39.85], [-1.04, 0.08, 39.06], [-12.6, 5.55, 38.31], [-1.04, 0.09, 36.8], [-12.59, 5.57, 36.07], [-2.07, 5.54, 35.24], [-12.54, 5.63, 33.82], [-2.05, 5.55, 33.01], [-1.07, 0.11, 32.52]], "relaxed_positions_A": [[-6.29, 6.06, 7.43], [-8.39, 4.82, 8.8], [-6.3, 1.15, 8.82], [-8.4, 0.04, 10.35], [-6.3, 3.71, 10.87], [-6.3, 6.01, 12.42], [-8.4, 2.41, 12.34], [-6.31, 1.21, 14.1], [-4.2, 4.85, 14.1], [-8.41, 7.28, 15.82], [-6.31, 3.64, 15.82], [-8.41, 2.43, 17.54], [-6.31, 6.07, 17.54], [-6.31, 1.21, 19.25], [-4.2, 4.85, 19.25], [-6.31, 3.64, 20.97], [-8.41, 7.28, 20.97], [-8.41, 2.43, 22.68], [-6.31, 6.07, 22.68], [-8.41, 4.85, 24.4], [-6.31, 1.21, 24.4], [-6.33, 3.59, 26.12], [-8.47, 7.29, 26.2], [-6.29, 6.08, 27.69], [-8.33, 2.37, 27.73], [-8.36, 5.27, 29.66], [-6.18, 1.06, 29.51], [-7.03, 3.2, 31.0], [-2.09, 6.06, 7.43], [-4.19, 4.82, 8.8], [-2.1, 1.15, 8.82], [-4.2, 0.04, 10.35], [-2.1, 3.71, 10.87], [-2.1, 6.01, 12.42], [-4.2, 2.41, 12.34], [-2.1, 1.21, 14.1], [0.0, 4.85, 14.1], [-4.2, 7.28, 15.82], [-2.1, 3.64, 15.82], [-4.2, 2.43, 17.54], [-2.1, 6.07, 17.54], [-2.1, 1.21, 19.25], [0.0, 4.85, 19.25], [-2.1, 3.64, 20.97], [-4.2, 7.28, 20.97], [-4.2, 2.43, 22.68], [-2.1, 6.07, 22.68], [-4.2, 4.85, 24.4], [-2.1, 1.21, 24.4], [-2.07, 3.68, 26.07], [-4.16, 7.25, 26.11], [-2.31, 5.94, 27.75], [-4.23, 2.35, 28.01], [-4.32, 4.86, 29.42], [-2.16, 1.22, 29.7], [-2.34, 3.69, 30.75], [-10.49, 6.06, 7.43], [-12.6, 4.82, 8.8], [-10.5, 1.15, 8.82], [-12.6, 0.04, 10.35], [-10.5, 3.71, 10.87], [-10.51, 6.01, 12.42], [-12.61, 2.41, 12.34], [-10.51, 1.21, 14.1], [-8.41, 4.85, 14.1], [0.0, 7.28, 15.82], [-10.51, 3.64, 15.82], [0.0, 2.43, 17.54], [-10.51, 6.07, 17.54], [-10.51, 1.21, 19.25], [-8.41, 4.85, 19.25], [-10.51, 3.64, 20.97], [0.0, 7.28, 20.97], [0.0, 2.43, 22.68], [-10.51, 6.07, 22.68], [0.0, 4.85, 24.4], [-10.51, 1.21, 24.4], [-10.48, 3.67, 26.16], [-12.61, 0.1, 26.2], [-10.49, 6.09, 27.79], [-12.62, 2.23, 28.07], [-0.13, 5.09, 30.38], [-10.67, 1.04, 29.79], [-9.57, 3.26, 30.89], [-9.44, 3.74, 42.92], [-11.54, 3.74, 41.99], [-10.49, 5.56, 41.3], [-11.54, 3.74, 39.8], [-10.49, 5.56, 39.02], [-9.44, 3.74, 38.26], [-10.49, 5.56, 36.79], [-9.47, 3.75, 36.08], [-11.56, 3.73, 35.26], [-9.52, 3.75, 33.88], [-11.51, 3.76, 33.01], [-10.44, 5.57, 32.44], [-6.29, 1.92, 42.92], [-8.38, 1.92, 41.99], [-7.34, 3.74, 41.3], [-8.39, 1.92, 39.8], [-7.34, 3.74, 39.02], [-6.29, 1.92, 38.26], [-7.33, 3.74, 36.78], [-6.25, 1.89, 36.06], [-8.39, 1.92, 35.38], [-6.24, 1.89, 33.83], [-8.38, 1.91, 33.22], [-7.31, 3.76, 33.91], [-9.44, 0.1, 42.92], [-11.54, 0.1, 41.99], [-10.49, 1.92, 41.3], [-11.54, 0.1, 39.8], [-10.49, 1.92, 39.02], [-9.44, 0.1, 38.26], [-10.48, 1.91, 36.78], [-9.45, 0.08, 36.04], [-11.53, 0.1, 35.18], [-9.44, 0.03, 33.78], [-11.56, 0.07, 32.92], [-10.49, 1.89, 32.85], [-6.29, 5.56, 42.92], [-8.38, 5.56, 41.99], [-7.34, 0.09, 41.3], [-8.39, 5.56, 39.8], [-7.34, 0.1, 39.02], [-6.29, 5.56, 38.26], [-7.34, 0.1, 36.8], [-6.28, 5.59, 36.03], [-8.39, 5.56, 35.26], [-6.24, 5.64, 33.74], [-8.37, 5.51, 33.04], [-7.41, 0.1, 32.4], [-3.13, 3.74, 42.92], [-5.23, 3.74, 41.99], [-4.18, 5.56, 41.3], [-5.23, 3.74, 39.8], [-4.18, 5.56, 39.02], [-3.13, 3.74, 38.26], [-4.18, 5.56, 36.78], [-3.16, 3.74, 36.07], [-5.23, 3.75, 35.3], [-3.15, 3.76, 33.87], [-5.18, 3.77, 33.11], [-4.17, 5.62, 32.46], [-12.59, 1.92, 42.92], [-2.08, 1.92, 41.99], [-1.03, 3.74, 41.3], [-2.08, 1.92, 39.8], [-1.03, 3.74, 39.02], [-12.59, 1.92, 38.26], [-1.03, 3.74, 36.76], [-12.58, 1.89, 36.05], [-2.06, 1.93, 35.28], [-12.59, 1.87, 33.74], [-2.12, 1.91, 33.08], [-1.02, 3.73, 33.32], [-3.13, 0.1, 42.92], [-5.23, 0.1, 41.99], [-4.18, 1.92, 41.3], [-5.23, 0.1, 39.8], [-4.18, 1.92, 39.02], [-3.13, 0.1, 38.26], [-4.17, 1.91, 36.8], [-3.14, 0.09, 36.02], [-5.23, 0.1, 35.2], [-3.17, 0.09, 33.77], [-5.29, 0.16, 32.95], [-4.19, 1.95, 32.36], [-12.59, 5.56, 42.92], [-2.08, 5.56, 41.99], [-1.03, 0.09, 41.3], [-2.08, 5.56, 39.8], [-1.03, 0.1, 39.02], [-12.59, 5.56, 38.26], [-1.05, 0.1, 36.79], [-12.58, 5.59, 36.04], [-2.07, 5.54, 35.25], [-12.56, 5.61, 33.81], [-2.05, 5.56, 33.03], [-1.06, 0.13, 32.5]], "largest_force_eV_per_A": 0.06}, "notes_on_the_results": {"warnings": ["The Fermi level has reached r²SCAN's own conduction band, whose carriers hold it back, so the barriers are less sure. The edges are read just behind the relaxed atoms.", "A negative barrier's size isn't reliable, since the edges were corrected after the charge had settled, and the k-mesh misses the band's extremum. It means that there is little or no barrier, and that the other is about the gap.", "The interface has rearranged, moving an atom of H in DyH₂ by 1.6 Å. The work includes that, and another search could end elsewhere."]}, "run_times": ["structure search with the learned potential PET-MAD and D3 (180 atoms): 285 s on 16 vCPUs (AMD EPYC).", "r²SCAN+rVV10 potentials and edges of a bulk crystal in our DFT code (2 atoms): 3 s on 16 vCPUs (AMD EPYC).", "HSE06 band edges of a bulk crystal in our DFT code (2 atoms): 5 s on 16 vCPUs (AMD EPYC).", "r²SCAN+rVV10 relaxation of a slab in our DFT code, 3 runs (84 to 180 atoms): 44 to 489 s each on 16 vCPUs (AMD EPYC, Intel Xeon).", "r²SCAN+rVV10 single point of a slab in our DFT code (180 atoms): 323 s on 60 vCPUs (AMD EPYC).", "r²SCAN+rVV10 single point of a slab in our DFT code, 2 runs (84 to 96 atoms): 92 to 296 s each on 16 vCPUs (AMD EPYC)."]}